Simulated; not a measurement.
{"series": "Adsorption of the chlorosilanes on GaAs(100)-(2×2), ending in As–S pairs", "what_changes": "the number of Cl", "about": "These values are gathered from the members' own records, and the series may have further members that aren't given here. A pair of members is compared in the methods that have both. The methods disagree on it if two put it in opposite orders, each by more than any stated margin, and it's otherwise too close to tell if one is within that margin. Signs are counted likewise. A percentage is null where the mean size is within the margin. Agreement between methods doesn't show that they're right.", "quantities": [{"quantity": "adsorption energy, in eV", "methods_and_checks": ["Plane-wave PAW DFT, with one adsorbate in a periodic slab's cell. A learned potential proposed the poses, r²SCAN+rVV10 relaxed the best, and the other functionals took its lowest structure, which they relaxed again on metals and left as it was elsewhere, so another form may be lower in them. Each value is for the lowest structure found in which the adsorbate stays whole, counted from the clean slab and the free adsorbate, and is negative for binding. A member that reacted in every start, or in effect in its lowest structure, is missing. Reactions weren't searched for and no barrier was calculated, so a member with no remark on a lower product may be only metastable too. Members can also differ in their cell, as each one's coverage shows, and unlike surfaces in their slab's thickness and in how fully they're ended."], "members": [{"member": "SiH4", "note": "0.8 per nm²; no bond to the surface; its class is unchecked against measurements", "r²SCAN+rVV10": -0.3, "rev-vdW-DF2": -0.28, "RPBE-D3": -0.27, "HSE06-D3": -0.41, "ωB97M-V": -0.37}, {"member": "SiH2Cl2", "note": "0.8 per nm²; no bond to the surface; its class is unchecked against measurements", "r²SCAN+rVV10": -0.53, "rev-vdW-DF2": -0.47, "RPBE-D3": -0.5, "HSE06-D3": -0.69, "ωB97M-V": -0.64}, {"member": "SiCl4", "note": "0.8 per nm²; no bond to the surface; its class is unchecked against measurements", "r²SCAN+rVV10": -0.51, "rev-vdW-DF2": -0.46, "RPBE-D3": -0.5, "HSE06-D3": -0.71, "ωB97M-V": -0.63}], "agreement": {"margin": 0.05, "all methods": {"on_each_member's_sign": {"agree": 3, "disagree": 0}, "on_each_pair's_order": {"agree": 2, "disagree": 0, "too_close_to_tell": 1}}, "rev-vdW-DF2 against r²SCAN+rVV10": {"on_each_member's_sign": {"agree": 3, "disagree": 0}, "on_each_pair's_order": {"agree": 2, "disagree": 0, "too_close_to_tell": 1}, "mean_difference": 0.0433, "mean_absolute_difference_as_percent_of_the_mean_size": 9.7, "mean_absolute_difference_in_changes_between_members_as_percent_of_their_mean_size": 17.4}, "RPBE-D3 against r²SCAN+rVV10": {"on_each_member's_sign": {"agree": 3, "disagree": 0}, "on_each_pair's_order": {"agree": 2, "disagree": 0, "too_close_to_tell": 1}, "mean_difference": 0.0233, "mean_absolute_difference_as_percent_of_the_mean_size": 5.2, "mean_absolute_difference_in_changes_between_members_as_percent_of_their_mean_size": 8.7}, "HSE06-D3 against r²SCAN+rVV10": {"on_each_member's_sign": {"agree": 3, "disagree": 0}, "on_each_pair's_order": {"agree": 2, "disagree": 0, "too_close_to_tell": 1}, "mean_difference": -0.157, "mean_absolute_difference_as_percent_of_the_mean_size": 35.1, "mean_absolute_difference_in_changes_between_members_as_percent_of_their_mean_size": 39.1}, "ωB97M-V against r²SCAN+rVV10": {"on_each_member's_sign": {"agree": 3, "disagree": 0}, "on_each_pair's_order": {"agree": 2, "disagree": 0, "too_close_to_tell": 1}, "mean_difference": -0.1, "mean_absolute_difference_as_percent_of_the_mean_size": 22.4, "mean_absolute_difference_in_changes_between_members_as_percent_of_their_mean_size": 21.7}}}]}